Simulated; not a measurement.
{"formula": "Y2Ti4O11", "space_group": "C2/c", "property": "Raman spectrum", "method": {"name": "harmonic modes at Γ, from force constants, Born charges and Raman tensors by perturbation theory in r²SCAN, with Placzek's formula for a powder's areas at 532 nm and 300 K, off resonance", "program": "The DFT code, with our own scripts for the modes, their symmetries and their areas", "known_error": "In our tests on 40 insulators, half of 110 measured Raman lines were met within 1.4%, and nine in ten within 7%; the line of largest area was the one that is measured strongest in 8 of 10 crystals (whose spectra we took from memory), and no efficiency was set against a measured one."}, "notes": ["Strongest means of largest area. Widths aren't calculated, and a narrow line may stand taller.", "Only a few kinds of bond are examined in naming a mode's motion, so it may also stretch others.", "The remaining notes are on the crystal's structure and ground state.", "In a wide-gap oxide of Ti, V, Nb, Ta, Mo or W, the gap in r²SCAN is typically 0 to 15% below the measured edge of absorption, by our tests."], "structure": {"cell": {"a": 13.288, "b": 5.041, "c": 12.508, "beta": 109}, "sites": [["Y", "8f", 0.197, 0.0093, 0.095], ["Ti", "8f", 0.0308, 0.4486, 0.9027], ["Ti", "8f", 0.1134, 0.0583, 0.3104], ["O", "4e", 0, 0.3473, 0.25], ["O", "8f", 0.0467, 0.1384, 0.6664], ["O", "8f", 0.0698, 0.3452, 0.0568], ["O", "8f", 0.1398, 0.2682, 0.4442], ["O", "8f", 0.1621, 0.2381, 0.9018], ["O", "8f", 0.2223, 0.1817, 0.2762]], "relaxed_in": "r²SCAN", "starting_structure": "a guess, made by putting other elements into another crystal's structure, and relaxing or resizing it with learned potentials"}, "values": {"lines_allowed_by_symmetry": 51, "strongest_line_cm-1": 823, "strongest_line_percent_of_area": 15, "strongest_line_efficiency_1e-9_per_cm_per_sr": 260, "total_efficiency_1e-9_per_cm_per_sr": 1700, "lines": [{"frequency_cm-1": 80, "symmetry": "Ag", "area_percent_of_strongest": 33, "kinetic_energy_and_motion": "Y 45%, O 28%, Ti 27%"}, {"frequency_cm-1": 98, "symmetry": "Bg", "area_percent_of_strongest": "<1", "kinetic_energy_and_motion": "Y 55%, Ti 26%, O 19%"}, {"frequency_cm-1": 113, "symmetry": "Ag", "area_percent_of_strongest": 9, "kinetic_energy_and_motion": "Y 42%, Ti 41%, O 18%"}, {"frequency_cm-1": 121, "symmetry": "Bg", "area_percent_of_strongest": 5, "kinetic_energy_and_motion": "Y 74%"}, {"frequency_cm-1": 141, "symmetry": "Ag", "area_percent_of_strongest": 5, "kinetic_energy_and_motion": "Y 63%, Ti 30%"}, {"frequency_cm-1": 145, "symmetry": "Bg", "area_percent_of_strongest": "<1", "kinetic_energy_and_motion": "Ti 66%, O 28%"}, {"frequency_cm-1": 155, "symmetry": "Ag", "area_percent_of_strongest": 8, "kinetic_energy_and_motion": "Y 55%, Ti 37%"}, {"frequency_cm-1": 160, "symmetry": "Bg", "area_percent_of_strongest": 8, "kinetic_energy_and_motion": "Y 74%"}, {"frequency_cm-1": 175, "symmetry": "Bg", "area_percent_of_strongest": 2, "kinetic_energy_and_motion": "O 46%, Y 34%, Ti 20%"}, {"frequency_cm-1": 182, "symmetry": "Ag", "area_percent_of_strongest": 24, "kinetic_energy_and_motion": "Ti 56%, Y 25%, O 19%"}, {"frequency_cm-1": 188, "symmetry": "Bg", "area_percent_of_strongest": 2, "kinetic_energy_and_motion": "Ti 48%, O 44%"}, {"frequency_cm-1": 190, "symmetry": "Ag", "area_percent_of_strongest": 8, "kinetic_energy_and_motion": "O 91%"}, {"frequency_cm-1": 193, "symmetry": "Bg", "area_percent_of_strongest": 2, "kinetic_energy_and_motion": "O 58%, Ti 33%"}, {"frequency_cm-1": 211, "symmetry": "Ag", "area_percent_of_strongest": 13, "kinetic_energy_and_motion": "O 80%"}, {"frequency_cm-1": 225, "symmetry": "Bg", "area_percent_of_strongest": "<1", "kinetic_energy_and_motion": "O 68%, Ti 32%"}, {"frequency_cm-1": 241, "symmetry": "Ag", "area_percent_of_strongest": 5, "kinetic_energy_and_motion": "O 47%, Ti 33%, Y 20%"}, {"frequency_cm-1": 249, "symmetry": "Ag", "area_percent_of_strongest": 18, "kinetic_energy_and_motion": "O 59%, Ti 24%, Y 16%"}, {"frequency_cm-1": 250, "symmetry": "Bg", "area_percent_of_strongest": 8, "kinetic_energy_and_motion": "O 50%, Ti 42%"}, {"frequency_cm-1": 287, "symmetry": "Ag", "area_percent_of_strongest": 14, "kinetic_energy_and_motion": "O 89%"}, {"frequency_cm-1": 288, "symmetry": "Bg", "area_percent_of_strongest": 3, "kinetic_energy_and_motion": "O 58%, Ti 31%"}, {"frequency_cm-1": 312, "symmetry": "Bg", "area_percent_of_strongest": 9, "kinetic_energy_and_motion": "O 62%, Ti 34%"}, {"frequency_cm-1": 315, "symmetry": "Ag", "area_percent_of_strongest": 18, "kinetic_energy_and_motion": "O 67%, Ti 30%; stretches Ti–O"}, {"frequency_cm-1": 328, "symmetry": "Bg", "area_percent_of_strongest": 2, "kinetic_energy_and_motion": "O 80%, Ti 17%"}, {"frequency_cm-1": 344, "symmetry": "Ag", "area_percent_of_strongest": 25, "kinetic_energy_and_motion": "O 71%, Ti 25%"}, {"frequency_cm-1": 349, "symmetry": "Bg", "area_percent_of_strongest": 12, "kinetic_energy_and_motion": "O 79%, Ti 17%"}, {"frequency_cm-1": 369, "symmetry": "Ag", "area_percent_of_strongest": 28, "kinetic_energy_and_motion": "O 61%, Ti 37%"}, {"frequency_cm-1": 369, "symmetry": "Bg", "area_percent_of_strongest": 3, "kinetic_energy_and_motion": "O 80%, Ti 19%"}, {"frequency_cm-1": 390, "symmetry": "Ag", "area_percent_of_strongest": 3, "kinetic_energy_and_motion": "O 70%, Ti 30%"}, {"frequency_cm-1": 390, "symmetry": "Bg", "area_percent_of_strongest": 23, "kinetic_energy_and_motion": "O 58%, Ti 41%; stretches Ti–O"}, {"frequency_cm-1": 420, "symmetry": "Ag", "area_percent_of_strongest": 8, "kinetic_energy_and_motion": "Ti 50%, O 49%; stretches Ti–O"}, {"frequency_cm-1": 426, "symmetry": "Bg", "area_percent_of_strongest": 2, "kinetic_energy_and_motion": "O 67%, Ti 31%"}, {"frequency_cm-1": 451, "symmetry": "Bg", "area_percent_of_strongest": 16, "kinetic_energy_and_motion": "O 92%"}, {"frequency_cm-1": 455, "symmetry": "Ag", "area_percent_of_strongest": 23, "kinetic_energy_and_motion": "O 85%; stretches Ti–O"}, {"frequency_cm-1": 457, "symmetry": "Ag", "area_percent_of_strongest": 8, "kinetic_energy_and_motion": "O 92%; stretches Ti–O"}, {"frequency_cm-1": 474, "symmetry": "Bg", "area_percent_of_strongest": 23, "kinetic_energy_and_motion": "O 89%"}, {"frequency_cm-1": 475, "symmetry": "Ag", "area_percent_of_strongest": 11, "kinetic_energy_and_motion": "O 69%, Ti 30%"}, {"frequency_cm-1": 489, "symmetry": "Ag", "area_percent_of_strongest": 13, "kinetic_energy_and_motion": "O 76%, Ti 24%; stretches Ti–O"}, {"frequency_cm-1": 491, "symmetry": "Bg", "area_percent_of_strongest": 2, "kinetic_energy_and_motion": "O 95%; stretches Ti–O"}, {"frequency_cm-1": 512, "symmetry": "Ag", "area_percent_of_strongest": 5, "kinetic_energy_and_motion": "O 93%; stretches Ti–O"}, {"frequency_cm-1": 529, "symmetry": "Bg", "area_percent_of_strongest": 2, "kinetic_energy_and_motion": "O 89%; stretches Ti–O"}, {"frequency_cm-1": 589, "symmetry": "Bg", "area_percent_of_strongest": 9, "kinetic_energy_and_motion": "O 78%, Ti 21%; stretches Ti–O"}, {"frequency_cm-1": 590, "symmetry": "Ag", "area_percent_of_strongest": 18, "kinetic_energy_and_motion": "O 83%, Ti 16%; stretches Ti–O"}, {"frequency_cm-1": 607, "symmetry": "Bg", "area_percent_of_strongest": 27, "kinetic_energy_and_motion": "O 90%; stretches Ti–O"}, {"frequency_cm-1": 626, "symmetry": "Ag", "area_percent_of_strongest": 10, "kinetic_energy_and_motion": "O 81%, Ti 19%; stretches Ti–O"}, {"frequency_cm-1": 649, "symmetry": "Bg", "area_percent_of_strongest": 14, "kinetic_energy_and_motion": "O 81%, Ti 18%; stretches Ti–O"}, {"frequency_cm-1": 689, "symmetry": "Ag", "area_percent_of_strongest": 34, "kinetic_energy_and_motion": "O 87%; stretches Ti–O"}, {"frequency_cm-1": 704, "symmetry": "Bg", "area_percent_of_strongest": "<1", "kinetic_energy_and_motion": "O 95%; stretches Ti–O"}, {"frequency_cm-1": 741, "symmetry": "Ag", "area_percent_of_strongest": 21, "kinetic_energy_and_motion": "O 94%; stretches Ti–O"}, {"frequency_cm-1": 757, "symmetry": "Bg", "area_percent_of_strongest": "<1", "kinetic_energy_and_motion": "O 84%, Ti 15%; stretches Ti–O"}, {"frequency_cm-1": 789, "symmetry": "Bg", "area_percent_of_strongest": 9, "kinetic_energy_and_motion": "O 83%, Ti 17%; stretches Ti–O"}, {"frequency_cm-1": 823, "symmetry": "Ag", "area_percent_of_strongest": 100, "kinetic_energy_and_motion": "O 78%, Ti 22%; stretches Ti–O"}], "optical_modes_by_where_symmetry_allows_them": {"Raman": "25Ag + 26Bg", "infrared": "24Au + 24Bu"}, "mean_electronic_permittivity": 4.9}, "ground_state": {"method": "r²SCAN", "program": "dft", "energy_above_hull_meV_per_atom": 3, "magnetic_order": "none"}, "notes_on_the_results": {"notes": ["In the vibration at 823 cm⁻¹, with the largest move of an atom taken as 0.1 Å, the first-order changes of length include −0.01 to +0.13 Å for Ti–O (1.75 to 2.09 Å long, and changing most at 1.75) and −0.03 to 0.00 Å for Y–O (2.25 to 2.67 Å long, and changing most at 2.31).", "For the three strongest lines, the sites with at least 15% of the kinetic energy are: O6 (64%) and Ti2 (21%) in the Ag line at 823 cm⁻¹; O3 (43%) and O5 (31%) in the Ag line at 689 cm⁻¹; Y (45%) and Ti2 (23%) in the Ag line at 80 cm⁻¹. An element's sites are numbered in the structure's order.", "A separate calculation of its harmonic spectrum, by frozen waves, found no imaginary mode at its own wavevectors."]}, "run_times": {"this_property": ["r²SCAN DFPT Γ-point phonons, permittivity and Born charges with their ground state (34 atoms, 30 k-points, further k-points of its own for the field's response): 2.4 min on 16 vCPUs (AMD EPYC).", "r²SCAN DFPT Raman tensors and χ⁽²⁾ with their ground state (34 atoms, 18 k-points, 32-point k-mesh for the density and further k-points of its own for the field's response): 2.5 min on 16 vCPUs (Intel Xeon).", "Together these used 77 vCPU-minutes."]}}